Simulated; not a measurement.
{"formula": "Y2NiAu3", "space_group": "Pmm2", "property": "plasma frequency and Fermi velocity", "method": {"name": "r²SCAN", "program": "The DFT code and BoltzTraP2 26.3.1", "known_error": "In our tests on 28 metals, its plasma frequencies missed the measured ones by 13% in the median and were mostly too high, most of all in the magnets Fe and FeSn, at 1.7 and 2.6 times the measured."}, "notes": ["BoltzTraP2 interpolated the bands from 720 irreducible k-points. The sums over the Fermi surface are at 300 K, without spin–orbit coupling. The plasma frequency is Drude's, unscreened. All electrons are taken to have one mean free path λ, which isn't calculated. Correlations that make electrons heavier are left out."], "caution": "The crystal's structure or ground state is in some doubt; see the notes after the results.", "structure": {"cell": {"a": 3.569, "b": 4.145, "c": 8.454}, "sites": [["Y", "1a", 0, 0, 0], ["Y", "1b", 0, 0.5, 0.4625], ["Ni", "1c", 0.5, 0, 0.327], ["Au", "1c", 0.5, 0, 0.6236], ["Au", "1d", 0.5, 0.5, 0.1598], ["Au", "1d", 0.5, 0.5, 0.8332]], "relaxed_in": "r²SCAN", "starting_structure": "a guess, made by putting other elements into a known structure and scaling its cell"}, "values": {"plasma_frequency_eV": 4.77, "rms_fermi_velocity_1e5_m_per_s": 5.34, "resistivity_times_mean_free_path_1e-16_ohm_m2": 12.2, "lowest_plasma_frequency_eV": 4.29, "highest_plasma_frequency_eV": 5.06, "resistivity_times_mean_free_path_along_best_axis_1e-16_ohm_m2": 10.9, "resistivity_times_mean_free_path_along_worst_axis_1e-16_ohm_m2": 15.3}, "ground_state": {"method": "r²SCAN", "program": "dft", "energy_above_hull_meV_per_atom": 114, "magnetic_order": "none"}, "notes_on_the_results": {"notes": ["The plasma frequency is 5.06 eV along b, 4.93 along c and 4.29 along a, with a root mean square of 4.77. On their own k-mesh, these sums have 0.64 states per eV and atom at the Fermi level.", "The resistivity times λ is 10.9 × 10⁻¹⁶ Ω m² along b, 11.4 along c and 15.3 along a, with a harmonic mean of 12.2.", "The remaining notes are on the crystal's structure and ground state.", "The crystal's relaxation moved far from the starting structure."]}, "run_times": {"this_property": ["r²SCAN single point with band energies (6 atoms, 336 k-points, bands at 115 k-points): 27 s on 4 vCPUs (AMD EPYC).", "r²SCAN single point with band energies, 4 runs (6 atoms, 336 k-points): from 11 s (bands at 294 k-points) to 17 s (bands at 720 k-points) on 16 vCPUs (AMD EPYC), summing to 60 s.", "BoltzTraP2, band interpolation and Boltzmann transport, 3 runs (6 atoms): from 5 s (6 bands, 115 irreducible k-points) to 7 s (7 bands, 720 irreducible k-points) on 4 vCPUs (AMD EPYC), summing to 17 s.", "Together these used 19 vCPU-minutes."]}}